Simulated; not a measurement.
{"property": "local vibrational modes of a defect", "host": "SiGe, ordered as zinc blende (the real alloy is random)", "formula": "SiGe", "defect": "Sn on a site of Ge paired with an interstitial H", "symbol": "Sn_Ge–H_i", "charge": "-1", "space_group_of_the_host": "F-43m", "series": ["Local modes of an interstitial H paired with another defect, in SiGe, ordered as zinc blende (the real alloy is random)", "Local modes of Sn_Ge–H_i in SiGe, ordered as zinc blende (the real alloy is random), by charge", "Local modes of Sn_Ge–H_i(-1) across hosts"], "method": "Every value is calculated by DFT, and not measured, in the plane-wave PAW program VASP 6.6.1, and is in the meta-GGA r²SCAN unless it's under another method's name. The cell has 64 sites, on the lattice of r²SCAN in our DFT code, with a shifted 2×2×2 k-mesh, a cutoff of 500 eV and the PAW files Ge_d, H_GW, Si and Sn_d. Its charge has a uniform background, and its forces no correction for that. Each run began with a rough one in PBEsol, from neutral atoms, whose mismatch in charge can set off a BRMIX warning there. The form and spin that it starts from were the lowest at this charge in HSE06, in a search of many sites, shapes and spins in our DFT code, on an earlier build, in which this charge is stable for some Fermi levels. That leaves out states whose carrier spreads into the host's bands. Such a search misses a lower form in about 4% of cases. r²SCAN relaxed that start, and moved the light atom (H#1) by ±0.02 Å along three axes. The other force constants began as the perfect supercell's in r²SCAN, with guessed springs for new bonds. Those that a local mode needs were then calculated, by further moves along it, until at least 95% of it lay along calculated moves. That analysis is by our own code. To compare methods, r²SCAN, the screened hybrid HSE06 and the GGAs PBEsol and RPBE were each set to relax the defect in a cell of 64 sites with one k-point, and to move it there along the highest of those modes, up to three (only the highest of a degenerate set), allowing for a small change in their shape. All keep that one lattice. Each method's own would change its values. A stretch's anharmonic levels solve Schrödinger's equation on r²SCAN's curve along that mode alone. That leaves out its coupling to bends, rotation and the neighbours' own motion, which matters most for H between two atoms or in a strong hydrogen bond. There is no dispersion term, spin–orbit coupling, temperature or zero-point expansion of the lattice.", "lab_check": "For modes of H, r²SCAN passed a check against 43 measured lines, mostly stretches, in Si, Ge, III–V and II–VI compounds and oxides. Taking the anharmonic fundamental where one is given, it was 3.3% off on average and 12% at worst, and its changes between defects in one host were 15% off, with the right sign in all 61 that were over 3%. Ten of those stretches have only a harmonic value, which was 5% too high on average. With the same anharmonic shifts, HSE06 was about 4% off (mostly too high), PBEsol 6% (mostly too low) and RPBE 3%. Over both H and heavier atoms, 45 isotope shifts were 4.6% off. Most of the measured lines were read in abstracts, reviews and tables, and no mode in a gap of the host's bands was among them.", "known_error": "No larger cell was tried in this host. In silicon, a cell of this size with this k-mesh mostly gave wavenumbers up to 3% lower than one of 216 sites, and another structure for H beside Pt or Ag. Harder PAW files at 950 eV changed 115 defects' modes by 0.5% on average and 7% at most. Moving every atom changed three defects' by at most 0.2%. A mode near a band's edge can count as local in one cell and not in another, and one can be missed if it's weakly localised, above all in a gap, or if it lies mostly on a displaced neighbour. Under 1,000 cm⁻¹ HSE06's values, which come from its forces, are now and then rough. ", "definitions": "A local mode here lies outside the perfect crystal's phonon bands (over 1% above their top, or in a gap and 2.5% clear of them), and has at least 30% of its kinetic energy on the light atoms and their neighbours. The defect's other atoms may have modes of their own, which are given apart, and only where they were calculated and lie over 2% above the bands. The point group is that of the atoms within about 3 Å of the defect, to 0.05 Å. Modes that it makes degenerate are given as one, at their mean, since the cell's shape and its k-points can split them, and can lower the point group too. Wavenumbers are harmonic unless they're called anharmonic, and are for each element's commonest isotope. Whether a mode shows in infrared absorption or Raman scattering isn't calculated. A light atom's force constants and own wavenumbers are with every other atom held, along its three principal axes, and aren't lines of a spectrum. Its quartiles are those of the wavenumbers among which its kinetic energy along that axis is shared once all atoms move. Inside the host's bands these are rough, since they rest mostly on the perfect crystal's force constants, and are no sharp lines. A small v is a vacancy.", "notes": ["The perfect host's force constants were calculated with the PAW file Ge_d_GW in place of Ge_d.", "A light atom's bond is 0.7% off that of the search, whose cell had 216 sites, so this cell may be too small for it."], "structure_in_r²SCAN": {"shape": "One H lies between the sites, with 1 Si at 1.61 Å. One Sn lies on a 4-fold site of Ge, with 4 Si at 2.56 to 2.71 Å. Those two atoms are 4.32 Å apart.", "point_group": "C3v", "atoms_Å": {"H#1": "0.000 0.000 0.000", "Si#2": "0.928 -0.928 0.928", "Sn#3": "2.494 -2.494 2.494", "Ge#4": "-0.177 -2.714 -0.178", "Ge#5": "-0.177 0.177 2.714"}, "largest_force_left_eV/Å": 0.005}, "electrons_in_r²SCAN": {"net_spin_μB": 0, "least_gap_within_one_spin_at_the_k_point_eV": 1.05, "energies_of_other_net_spins_above_it_unrelaxed_with_64_sites_and_one_k_point_eV": {"2 μB": 1.3}}, "top_of_the_host's_phonon_bands_in_r²SCAN": "416 cm⁻¹, from the force constants of a perfect cell of 216 sites.", "local_modes": [{"r²SCAN_wavenumber_cm⁻¹": 1468, "degeneracy": 1, "lies": "253% above the host's phonon bands", "motion": "It mainly stretches Si#2–H#1.", "shares_of_its_kinetic_energy": {"H#1": 0.98}, "moves_for_a_longest_of_1": {"H#1": "-0.58 0.58 -0.58"}, "changes_of_bonds_with_those_moves": {"H#1–Si#2": 1.03}, "direction_of_H#1's_move": "0° from a ⟨111⟩ direction", "isotopes_in_r²SCAN": [{"change": "D in place of H at H#1", "wavenumber_cm⁻¹": 1049, "shift_cm⁻¹": -418.5, "ratio_of_H's_to_D's": 1.399}], "anharmonic_in_r²SCAN": {"fundamental_cm⁻¹": "not given, as the stretch pulls on the neighbours too hard for one coordinate to describe it, which makes its harmonic value rough too", "change_in_Si#2–H#1_in_Å_and_energy_in_eV": ["-0.390 1.299", "-0.195 0.217", "0.000 0.000", "0.195 0.103", "0.390 0.305", "0.586 0.526", "0.781 0.748"]}, "by_method_with_64_sites_and_one_k_point_cm⁻¹": {"r²SCAN": 1541, "HSE06": 1496, "PBEsol": 1387, "RPBE": 1452}, "methods'_range_as_%_of_their_mean": 10.4}, {"r²SCAN_wavenumber_cm⁻¹": 793, "degeneracy": 2, "split_in_this_cell_into_cm⁻¹": [795, 791], "lies": "91% above the host's phonon bands", "motion": "H#1 moves across its bond to Si#2: a bend, or wag.", "shares_of_its_kinetic_energy": {"H#1": 0.98}, "isotopes_in_r²SCAN": [{"change": "D in place of H at H#1", "wavenumber_cm⁻¹": 568, "shift_cm⁻¹": -224.9, "ratio_of_H's_to_D's": 1.396}], "by_method_with_64_sites_and_one_k_point_cm⁻¹": {"r²SCAN": 837, "HSE06": 840, "PBEsol": 759, "RPBE": 778}, "methods'_range_as_%_of_their_mean": 10.0}, {"r²SCAN_wavenumber_cm⁻¹": 427, "degeneracy": "unclear, as this cell splits it from a partner, or mixes it with another mode, or its partner was missed", "lies": "3% above the host's phonon bands", "motion": "It's mostly a motion of other atoms, with under a tenth of its kinetic energy on H#1.", "shares_of_its_kinetic_energy": {"Si#2": 0.57, "Ge#5": 0.09, "Ge#4": 0.07}, "moves_for_a_longest_of_1": {"H#1": "0.04 -0.30 -0.34", "Si#2": "0.10 -0.66 -0.75", "Ge#4": "0.04 0.20 0.08", "Ge#5": "-0.06 0.09 0.22"}, "isotopes_in_r²SCAN": [{"change": "³⁰Si in place of ²⁸Si at Si#2", "wavenumber_cm⁻¹": 420, "shift_cm⁻¹": -7.3}], "by_method_with_64_sites_and_one_k_point_cm⁻¹": {"r²SCAN": 425, "HSE06": 434, "PBEsol": 415, "RPBE": 422}, "methods'_range_as_%_of_their_mean": 4.5}, {"r²SCAN_wavenumber_cm⁻¹": 261, "degeneracy": 1, "lies": "in the gap between the host's phonon bands, from 244 to 345 cm⁻¹", "motion": "It's mostly a motion of other atoms, with under a tenth of its kinetic energy on H#1.", "shares_of_its_kinetic_energy": {"Si#2": 0.79, "Sn#3": 0.08}, "moves_for_a_longest_of_1": {"H#1": "0.41 -0.41 0.42", "Si#2": "0.58 -0.58 0.58", "Sn#3": "-0.09 0.09 -0.09", "Ge#4": "-0.05 -0.01 -0.05", "Ge#5": "-0.05 0.05 0.00"}, "changes_of_bonds_with_those_moves": {"H#1–Si#2": 0.28}, "isotopes_in_r²SCAN": [{"change": "³⁰Si in place of ²⁸Si at Si#2", "wavenumber_cm⁻¹": 254, "shift_cm⁻¹": -7.0}]}], "light_atoms_in_r²SCAN": [{"atom": "H#1", "neighbours_Å": {"Si#2": 1.607}, "principal_axes": [{"axis": "-0.58 0.58 -0.58", "force_constant_eV/Å²": 7.83, "own_wavenumber_cm⁻¹": 1453, "quartiles_cm⁻¹": [1470, 1470, 1470]}, {"axis": "0.73 0.05 -0.68", "force_constant_eV/Å²": 2.31, "own_wavenumber_cm⁻¹": 789, "quartiles_cm⁻¹": [800, 800, 800]}, {"axis": "0.37 0.81 0.45", "force_constant_eV/Å²": 2.28, "own_wavenumber_cm⁻¹": 784, "quartiles_cm⁻¹": [790, 790, 790]}], "harmonic_zero_point_energy_saved_by_D_meV": 54}], "bonds_by_method_with_64_sites_and_one_k_point_Å": {"H#1–Si#2": {"r²SCAN": 1.584, "HSE06": 1.598, "PBEsol": 1.627, "RPBE": 1.607}}, "host_crystal": {"primitive_cell_Å": ["2.7734 -2.7734 0.0000", "-2.7734 0.0000 -2.7734", "2.7734 2.7734 0.0000"], "supercell_matrices": {"64 sites": [[2, 4, 2], [2, 0, 2], [2, 0, -2]]}}, "run_times": ["r²SCAN relaxation, force constants and local modes, in VASP, in the small cell, on a 2×2×2 k-mesh (65 atoms): 4,322 s on 32 vCPUs (AMD EPYC).", "r²SCAN relaxation and displacements, in VASP, in the small cell (65 atoms): 1,068 s on 16 vCPUs (AMD EPYC).", "HSE06 relaxation and displacements, in VASP, in the small cell (65 atoms): 2,434 s on 32 vCPUs (AMD EPYC).", "PBEsol relaxation and displacements, in VASP, in the small cell (65 atoms): 463 s on 16 vCPUs (AMD EPYC).", "RPBE relaxation and displacements, in VASP, in the small cell (65 atoms): 467 s on 16 vCPUs (AMD EPYC).", "r²SCAN single point at another spin, in VASP, in the small cell (65 atoms): 136 s on 16 vCPUs (AMD EPYC)."]}